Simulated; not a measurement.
{"formula": "Mg3Zr2In3", "space_group": "Pmmm", "property": "orbital make-up of the electronic states", "method": {"name": "r²SCAN, with Löwdin's projections of the states", "program": "our DFT code", "known_error": "In our tests on 61 crystals, our DFT code and VASP agreed within 0.05 eV on a centre and 1 point on a share nine times in ten, but another choice of orbitals often changes a share by 10 to 60% of itself, and typically moves a centre by 0.1 eV, or by 0.3 for an early metal's d and 0.7 for a metal's p."}, "notes": ["Our DFT code projects the states on free atoms' orbitals, made orthogonal by Löwdin's method, and our own script averages over energy, so counts and shares are approximate.", "A shell's centre is the mean energy of the middle 80% of its filled states, over all its element's atoms, and its marks are the means around their 10% and 90% points. Its count includes its share of the bonds, so a formally empty shell has one too.", "Energies are from the Fermi level, and states are counted down to −17 eV. A shell may have gaps between its marks, so its centre is a mean and needn't be a level. Weight in a distant band can pull a mark far out, and the centre too.", "Densities of states are of both spins, and are converged to about 5%, except beside narrow peaks and in dips. Those at the Fermi level are averaged over about 0.1 eV, so beside a steep edge they take in its tail.", "The rest of the states lies in shells that aren't named, such as most elements' outer s, or in no orbital, as between the atoms. Most metals' empty p shells aren't projected on, so their neighbours' counts and shares take in part of that weight.", "These states are calculated without spin–orbit coupling, which would split In 5p."], "caution": "The crystal's structure or ground state is in some doubt; see the notes after the results.", "values": {"filled_shells": {"Zr 4d": {"electrons_per_atom": 3.5, "centre_eV": -1.58, "lower_mark_eV": -4.3, "upper_mark_eV": -0.4}, "In 5s": {"electrons_per_atom": 1.3, "centre_eV": -5.97, "lower_mark_eV": -8.1, "upper_mark_eV": -2.8}, "In 5p": {"electrons_per_atom": 2.7, "centre_eV": -2.72, "lower_mark_eV": -6.1, "upper_mark_eV": -0.9}}, "states_at_the_fermi_level_per_eV_per_atom": 0.34, "mean_states_per_eV_per_atom_in_ranges_from_the_fermi_level": {"−1.5 to 0 eV": 0.57, "−0.3 to 0 eV": 0.36, "0 to 0.3 eV": 0.31, "0 to 1.5 eV": 0.44}, "shares_at_the_fermi_level_percent": {"Zr 4d": 68, "In 5p": 19, "In 5s": 1, "the rest": 12}, "states_at_the_fermi_level_per_eV_per_atom_of_its_element": {"Zr 4d": 0.94, "In 5s": 0.01, "In 5p": 0.17}}, "structure": {"cell": {"a": 4.319, "b": 4.419, "c": 8.97}, "sites": [["Mg", "1a", 0, 0, 0], ["Mg", "1c", 0, 0, 0.5], ["Mg", "1f", 0.5, 0.5, 0], ["Zr", "2r", 0, 0.5, 0.2562], ["In", "1h", 0.5, 0.5, 0.5], ["In", "2s", 0.5, 0, 0.2408]], "relaxed_in": "r²SCAN", "starting_structure": "a guess, made by putting other elements into another crystal's structure, and relaxing or resizing it with learned potentials"}, "ground_state": {"method": "r²SCAN", "program": "our DFT code", "energy_above_hull_meV_per_atom": 0, "magnetic_order": "none"}, "notes_on_the_results": {"notes": ["Within 1.5 eV of the Fermi level the density of states, per eV and atom and averaged over about 0.1 eV, is highest (0.84) at −1.30 eV. It stays above half of that from −2.33 to −0.58 eV, which reaches beyond those 1.5 eV. Within 1.5 eV of the Fermi level it is lowest (0.28) at +0.55 eV.", "The remaining notes are on the crystal's structure and ground state.", "Learned potentials relaxed some other structures of this formula and put them higher, and DFT didn't calculate them, so one may still be lower."]}, "run_times": {"this_property": ["Our DFT code, r²SCAN single point with density of states (8 atoms, 256 k-points, 1,800-point k-mesh for the density of states): 21 s on 16 vCPUs (AMD EPYC)."]}}